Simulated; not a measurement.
{"formula": "Ti2CuGa3", "space_group": "Cm", "property": "plasma frequency and Fermi velocity", "method": {"name": "r²SCAN", "program": "The DFT code and BoltzTraP2 26.3.1", "known_error": "In our tests on 28 metals, its plasma frequencies missed the measured ones by 13% in the median and were mostly too high, most of all in the magnets Fe and FeSn, at 1.7 and 2.6 times the measured."}, "notes": ["BoltzTraP2 interpolated the bands from 4730 irreducible k-points. The sums over the Fermi surface are at 300 K, without spin–orbit coupling. The plasma frequency is Drude's, unscreened. All electrons are taken to have one mean free path λ, which isn't calculated. Correlations that make electrons heavier are left out."], "values": {"plasma_frequency_eV": 2.52, "rms_fermi_velocity_1e5_m_per_s": 3.32, "resistivity_times_mean_free_path_1e-16_ohm_m2": 27.4, "lowest_plasma_frequency_eV": 1.87, "highest_plasma_frequency_eV": 3.46, "resistivity_times_mean_free_path_along_best_axis_1e-16_ohm_m2": 15.5, "resistivity_times_mean_free_path_along_worst_axis_1e-16_ohm_m2": 44.8}, "structure": {"cell": {"a": 9.341, "b": 4.169, "c": 5.906, "beta": 129.19}, "sites": [["Ti", "2a", 0, 0, 0], ["Ti", "2a", 0.0167, 0, 0.5128], ["Cu", "2a", 0.3381, 0, 0.5587], ["Ga", "2a", 0.3435, 0, 0.1044], ["Ga", "2a", 0.6631, 0, 0.914], ["Ga", "2a", 0.6841, 0, 0.426]], "relaxed_in": "r²SCAN", "starting_structure": "a guess, made by putting other elements into another crystal's structure, and relaxing or resizing it with learned potentials"}, "ground_state": {"method": "r²SCAN", "program": "dft", "energy_above_hull_meV_per_atom": 27, "magnetic_order": "none"}, "notes_on_the_results": {"notes": ["The plasma frequency is 3.46 eV along c, 1.90 normal to the bc plane and 1.87 along b, with a root mean square of 2.52. On their own k-mesh, these sums have 0.33 states per eV and atom at the Fermi level.", "The resistivity times λ is 15.5 × 10⁻¹⁶ Ω m² along c, 44.1 along b and 44.8 normal to the bc plane, with a harmonic mean of 27.4."]}, "run_times": {"this_property": ["r²SCAN single point with band energies (6 atoms, 525 k-points, bands at 239 k-points): 33 s on 4 vCPUs (AMD EPYC).", "r²SCAN single point with band energies, 7 runs (6 atoms, 525 k-points): from 9 s (bands at 320 k-points) to 38 s (bands at 2,365 k-points) on 16 vCPUs (AMD EPYC), summing to 2.3 min.", "BoltzTraP2, band interpolation and Boltzmann transport, 3 runs (6 atoms): from 4 s (4 bands, 239 irreducible k-points) to 16 s (5 bands, 1,721 irreducible k-points) on 4 vCPUs (AMD EPYC), summing to 25 s.", "BoltzTraP2, band interpolation and Boltzmann transport (6 atoms, 5 bands, 4,730 irreducible k-points): 53 s on 32 vCPUs (Intel Xeon).", "Together these used 69 vCPU-minutes."]}}